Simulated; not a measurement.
{"formula": "Sc3Mn2Ga9", "space_group": "Immm", "property": "altermagnetism and spin splitting", "method": {"name": "r²SCAN", "program": "dft", "known_error": "Its classing of a given order agreed with a second analysis for all 137 antiferromagnets in our tests, so it is as sure as the calculated order and structure."}, "notes": ["The remaining notes are on the crystal's structure and ground state.", "r²SCAN can give a metal moments that are too large, or that the real one lacks, and can choose the wrong order."], "structure": {"cell": {"a": 4.086, "b": 9.27, "c": 12.279}, "sites": [["Sc", "2a", 0, 0, 0], ["Sc", "4i", 0, 0, 0.2965], ["Mn", "4h", 0, 0.1713, 0.5], ["Ga", "2d", 0.5, 0, 0.5], ["Ga", "8l", 0, 0.2876, 0.1382], ["Ga", "8l", 0, 0.3666, 0.3489]], "relaxed_in": "r²SCAN", "starting_structure": "a guess, made by putting other elements into a known structure and scaling its cell"}, "values": {"is_altermagnet": false, "largest_spin_moment_within_a_sphere_μB": 3.28}, "ground_state": {"method": "r²SCAN", "program": "dft", "energy_above_hull_meV_per_atom": 13, "magnetic_order": "antiferromagnetic"}, "notes_on_the_results": {"notes": ["In the calculated order, spins are parallel out to 6.09 Å, and opposed in all of the Mn–Mn pairs at 6.63 Å and in none at 7.34 Å. The real crystal's pattern can be another.", "It isn't an altermagnet, since a translation takes one spin's atoms to the other's, which makes the two spins' bands the same at every k-point. None of the orders that were searched is one."]}}